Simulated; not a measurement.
{"formula": "La6FeGe2S14", "space_group": "P3", "property": "surface energy and band edges", "of": {"face": "(0 1 -1 1)", "terminations": ["half a plane of S, with La (out of LaS) at 0.48 Å and GeS at 1.06 Å beneath it as cut", "S (out of LaS), with half a plane of S at 0.33 Å and LaS at 1.20 Å beneath it as cut"]}, "method": {"name": "r²SCAN on a slab", "program": "dft"}, "notes": ["The cut isn't flat, but goes round some atoms.", "The cut breaks 12.6 La–S (2.87 to 3.28 Å) and 0.9 Ge–S (2.18 Å) bonds per nm², for the two new faces together.", "The slab's two sides differ, so its energy and stress are their means, and any pair of numbers is in the order of the terminations.", "The slab is bare and stoichiometric. A learned potential (PET-OMat) chose its cut.", "The remaining notes are on the crystal's structure and ground state.", "r²SCAN can choose the wrong magnetic order, or give one to a crystal that really has none."], "caution": "Some of these results are doubtful; see the notes after them.", "values": {"mean_surface_energy_J_per_m2": null, "ionisation_energy_eV": null, "electron_affinity_eV": null}, "structure": {"cell": {"a": 10.355, "c": 5.854}, "sites": [["La", "3d", 0.1264, 0.3551, 0], ["La", "3d", 0.356, 0.2306, 0.4972], ["Fe", "1a", 0, 0, 0.7313], ["Ge", "1b", "1/3", "2/3", 0.585], ["Ge", "1c", "2/3", "1/3", 0.0785], ["S", "1b", "1/3", "2/3", 0.2126], ["S", "1c", "2/3", "1/3", 0.7066], ["S", "3d", 0.0837, 0.2403, 0.4973], ["S", "3d", 0.1075, 0.5853, 0.732], ["S", "3d", 0.2403, 0.1541, 0.9681], ["S", "3d", 0.5207, 0.1079, 0.2267]], "relaxed_in": "r²SCAN", "starting_structure": "a guess, made by putting other elements into another crystal's structure, and relaxing or resizing it with learned potentials", "slab": {"atoms": 115, "thickness_A": 24.5, "surface_cell": {"a": 10.31, "b": 11.9, "gamma": 64.5}}}, "ground_state": {"method": "r²SCAN", "program": "dft", "energy_above_hull_meV_per_atom": 0, "magnetic_order": "ferromagnetic", "kind_of_order_is_decided_in_this_method": false}, "notes_on_the_results": {"notes": ["As cut, the slab has an electric field inside, from a polar cut or from charge that passes between its sides, and it wasn't relaxed. Another termination of this face needn't have one. Such a field tilts a slab's levels, and makes its energy depend on its thickness. So its figures are unreliable, and none is given as a value.", "The remaining notes are on the crystal's structure and ground state.", "The magnetic order is undecided, since the lowest states are too close to rank with confidence.", "A distortion to a lower symmetry strains the crystal by up to 0.5% and shifts atoms by up to 0.04 Å, which is averaged out in the structure that is given.", "Without a U, the gap in r²SCAN of a compound with moments on an open d shell can be several times too narrow."], "on_the_method": {"known_error": "None applies, since it gives no value."}}, "run_times": {"this_property": ["The learned potential PET-OMat, first guess at the structure, which DFT may not use (23 atoms): 8 s on 4 vCPUs (AMD EPYC).", "The learned potential PET-OMat, screening and relaxations of candidate slabs, 5 runs: from 59 s (at most 96 atoms, 1 face) to 5.0 min (at most 96 atoms, 12 faces) on 16 vCPUs, summing to 13 min.", "r²SCAN single point, 25 runs (spin-polarised): from 60 s (46 atoms, 36 k-points) to 41 min (138 atoms, 9 k-points, cell with vacuum) on 16 vCPUs, summing to 3.6 h.", "r²SCAN single point, 7 runs (spin-polarised): from 5.8 min (46 atoms, 240 k-points) to 41 min (138 atoms, 24 k-points, cell with vacuum) on 32 vCPUs (Intel Xeon), summing to 2.8 h.", "r²SCAN relaxation in a fixed cell, 4 runs (spin-polarised, cell with vacuum): from 4.1 min (92 atoms, 6 k-points, 6 steps) to 13 min (92 atoms, 6 k-points, 10 steps) on 16 vCPUs, summing to 33 min.", "r²SCAN relaxation in a fixed cell, 2 runs (138 atoms, 6 k-points, spin-polarised, cell with vacuum): 13 min (6 steps) and 16 min (7 steps) on 32 vCPUs (Intel Xeon).", "r²SCAN relaxation in a fixed cell, unfinished (138 atoms, 12 k-points, spin-polarised, cell with vacuum): 11 h on 32 vCPUs (Intel Xeon).", "r²SCAN single point with band energies, 4 runs (spin-polarised): from 9 s (23 atoms, 12 k-points, bands at 1 k-point) to 23 min (138 atoms, 9 k-points, bands at 14 k-points, cell with vacuum) on 16 vCPUs, summing to 35 min.", "HSE06 single point with band energies (23 atoms, 12 k-points, bands at 4 k-points, spin-polarised): 90 s on 16 vCPUs (AMD EPYC).", "HSE06 single point (46 atoms, 6 k-points, spin-polarised, cell with vacuum): 13 min on 16 vCPUs (Intel Xeon).", "HSE06 single point (92 atoms, 4 k-points, spin-polarised, cell with vacuum): 29 min on 32 vCPUs (Intel Xeon).", "Together these used 571 vCPU-hours.", "These runs were for 8 cuts of its faces together."]}}